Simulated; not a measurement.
{"series": "Ordered monolayers: R–NH₂ → RNH₂*; bare β-Ga₂O₃(010), rebuilt into ridges; 2.91 molecules per nm²", "what_changes": "the tail", "about": "These values are gathered from the members' own records, and the series may have further members that aren't given here. A pair of members is compared in the methods that have both. The methods disagree on it if two put it in opposite orders, each by more than any stated margin, and it's otherwise too close to tell if one is within that margin. Signs are counted likewise. A percentage is null where the mean size is within the margin. Agreement between methods doesn't show that they're right.", "quantities": [{"quantity": "the energy of the equation, per molecule, in eV", "methods_and_checks": ["Plane-wave PAW DFT in VASP 6.6.1, at 0 K with no vibrations. rev-vdW-DF2 relaxed the structures, and r²SCAN+rVV10, optB88-vdW and BEEF-vdW are single points on those. These calculations missed our marks against measured monolayers, as their changes of work function are off by 69 to 87%, mostly too negative, and their energies are unchecked. A second, harder search of 55 random layers found a packing over 0.1 eV lower for 3 of them, by up to 0.3 eV (16%). It moved their changes of work function, which depend strongly on the packing, by about 0.14 eV (12%) on average, and by up to 1.6 eV."], "members": [{"member": "R = butyl", "rev-vdW-DF2": -1.72, "r²SCAN+rVV10": -1.91, "optB88-vdW": -1.92, "BEEF-vdW": -1.3}, {"member": "R = phenyl", "rev-vdW-DF2": -1.46, "r²SCAN+rVV10": -1.7, "optB88-vdW": -1.66, "BEEF-vdW": -1.03}, {"member": "R = octyl", "rev-vdW-DF2": -2.0, "r²SCAN+rVV10": -2.2, "optB88-vdW": -2.33, "BEEF-vdW": -1.58}, {"member": "R = 1H,1H,2H,2H-perfluorodecyl", "rev-vdW-DF2": -2.1, "r²SCAN+rVV10": -2.42, "optB88-vdW": -2.61, "BEEF-vdW": -1.93}, {"member": "R = dodecyl", "rev-vdW-DF2": -2.34, "r²SCAN+rVV10": -2.53, "optB88-vdW": -2.79, "BEEF-vdW": -1.86}, {"member": "R = octadecyl", "rev-vdW-DF2": -2.86, "r²SCAN+rVV10": -3.06, "optB88-vdW": -3.53, "BEEF-vdW": -2.3}], "agreement": {"margin": 0.1, "all methods": {"on_each_member's_sign": {"agree": 6, "disagree": 0}, "on_each_pair's_order": {"agree": 13, "disagree": 0, "too_close_to_tell": 2}}, "r²SCAN+rVV10 against rev-vdW-DF2": {"on_each_member's_sign": {"agree": 6, "disagree": 0}, "on_each_pair's_order": {"agree": 14, "disagree": 0, "too_close_to_tell": 1}, "mean_difference": -0.223, "mean_absolute_difference_as_percent_of_the_mean_size": 10.7, "mean_absolute_difference_in_changes_between_members_as_percent_of_their_mean_size": 8.9}, "optB88-vdW against rev-vdW-DF2": {"on_each_member's_sign": {"agree": 6, "disagree": 0}, "on_each_pair's_order": {"agree": 14, "disagree": 0, "too_close_to_tell": 1}, "mean_difference": -0.393, "mean_absolute_difference_as_percent_of_the_mean_size": 18.9, "mean_absolute_difference_in_changes_between_members_as_percent_of_their_mean_size": 37.9}, "BEEF-vdW against rev-vdW-DF2": {"on_each_member's_sign": {"agree": 6, "disagree": 0}, "on_each_pair's_order": {"agree": 13, "disagree": 0, "too_close_to_tell": 2}, "mean_difference": 0.413, "mean_absolute_difference_as_percent_of_the_mean_size": 19.9, "mean_absolute_difference_in_changes_between_members_as_percent_of_their_mean_size": 23.9}}}, {"quantity": "the change of work function, in eV", "methods_and_checks": ["Plane-wave PAW DFT in VASP 6.6.1, at 0 K with no vibrations. rev-vdW-DF2 relaxed the structures, and r²SCAN+rVV10, optB88-vdW and BEEF-vdW are single points on those. These calculations missed our marks against measured monolayers, as their changes of work function are off by 69 to 87%, mostly too negative, and their energies are unchecked. A second, harder search of 55 random layers found a packing over 0.1 eV lower for 3 of them, by up to 0.3 eV (16%). It moved their changes of work function, which depend strongly on the packing, by about 0.14 eV (12%) on average, and by up to 1.6 eV."], "members": [{"member": "R = butyl", "rev-vdW-DF2": -2.32, "r²SCAN+rVV10": -2.36, "optB88-vdW": -2.32, "BEEF-vdW": -2.32}, {"member": "R = phenyl", "rev-vdW-DF2": -2.14, "r²SCAN+rVV10": -2.17, "optB88-vdW": -2.15, "BEEF-vdW": -2.15}, {"member": "R = octyl", "rev-vdW-DF2": -2.18, "r²SCAN+rVV10": -2.22, "optB88-vdW": -2.19, "BEEF-vdW": -2.19}, {"member": "R = 1H,1H,2H,2H-perfluorodecyl", "rev-vdW-DF2": -0.86, "r²SCAN+rVV10": -0.87, "optB88-vdW": -0.86, "BEEF-vdW": -0.84}, {"member": "R = dodecyl", "rev-vdW-DF2": -2.17, "r²SCAN+rVV10": -2.2, "optB88-vdW": -2.18, "BEEF-vdW": -2.18}, {"member": "R = octadecyl", "rev-vdW-DF2": -2.18, "r²SCAN+rVV10": -2.21, "optB88-vdW": -2.18, "BEEF-vdW": -2.18}], "agreement": {"margin": 0.3, "all methods": {"on_each_member's_sign": {"agree": 6, "disagree": 0}, "on_each_pair's_order": {"agree": 5, "disagree": 0, "too_close_to_tell": 10}}, "r²SCAN+rVV10 against rev-vdW-DF2": {"on_each_member's_sign": {"agree": 6, "disagree": 0}, "on_each_pair's_order": {"agree": 5, "disagree": 0, "too_close_to_tell": 10}, "mean_difference": -0.03, "mean_absolute_difference_as_percent_of_the_mean_size": 1.5, "mean_absolute_difference_in_changes_between_members_as_percent_of_their_mean_size": 2.4}, "optB88-vdW against rev-vdW-DF2": {"on_each_member's_sign": {"agree": 6, "disagree": 0}, "on_each_pair's_order": {"agree": 5, "disagree": 0, "too_close_to_tell": 10}, "mean_difference": -0.005, "mean_absolute_difference_as_percent_of_the_mean_size": 0.3, "mean_absolute_difference_in_changes_between_members_as_percent_of_their_mean_size": 1.2}, "BEEF-vdW against rev-vdW-DF2": {"on_each_member's_sign": {"agree": 6, "disagree": 0}, "on_each_pair's_order": {"agree": 5, "disagree": 0, "too_close_to_tell": 10}, "mean_difference": -0.00167, "mean_absolute_difference_as_percent_of_the_mean_size": 0.4, "mean_absolute_difference_in_changes_between_members_as_percent_of_their_mean_size": 2.6}}}]}